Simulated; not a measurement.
{"film": "amorphous Ga₂O₃", "defect": "a doubly ionised oxygen vacancy", "series": "Oxygen vacancies in whole cells of amorphous In–Ga–Zn oxides, from film to film", "method": "Plane-wave PAW DFT in our DFT code, at the one k-point (¼, ¼, ¼) and at the film's own fixed lattice. r²SCAN found the structures, with the middle of a smooth cutoff at 330 eV in the searches and then at 540 eV. HSE06, DD-PBE0 and HISS are single points at those structures, at 510 eV. DD-PBE0 has 1/ε∞ = 0.307 of exact exchange, by the film's calculated ε∞, and HISS is a double range-separated hybrid. An even number of electrons was relaxed without spin, and then tested for a lower magnetic state in r²SCAN, but not in the hybrids. \"HSE06, relaxed\" has each structure converged again in HSE06. The search alone was at the k-point (½, ½, ½). A site is named by the metals about its O in the perfect film. A vacancy's site is the O's place that is left over when all O are matched to those by the least movement. The vacancy was relaxed at every O, and again with each near O halfway into it. Further starts came from a learned potential, which relaxed nine hard shakes at every O, and annealed the 16 lowest sites for 16 ps at up to 900 K. The neutral vacancy was relaxed at every O and about the lowest ionised forms, with metals drawn together, but had no anneal of its own, which may raise the level. A neutral form counts only if it keeps its electrons, though one that gives them to the conduction band may lie lower. A minimum or a hop wasn't kept if its atoms that move over 0.5 Å (16 or more, for a neutral form) form a chain across the cell, and so join their own images. A glass can relax for good when it's disturbed. So at low or limiting minima the defect was undone and the film relaxed, and any gain of over 0.05 eV was added back there, and at each minimum that is nearer to that film than to the first. That test can miss a gain, so a low site may still owe some of its depth to one. It can also find a gain that a form hadn't taken, which puts that form too high. A vacancy's O was put back in its own place and in other holes, 24 of them for the lowest sites. Hops between those minima were then tried in rounds, the likeliest to carry the flow first, by nudged elastic bands, and each saddle was converged and relaxed down both sides. It gets the lesser of their gains, and lies no lower than either. A converged elastic band also joins its own ends, at its top, and a low one that failed to was run longer, with twice the images. A band can step over a narrow saddle or a gain, or pass through a minimum or a hop that spans the cell, and so may join its ends too low. A minimum's chain across the cell was counted from the first film. But once the search had ended, up to two refused minima of charge +2 were tested further, if they lay over 0.05 eV under the lowest and had no chain as counted from a film that had relaxed for good. Each was kept if it stayed that low after more tests for a gain, and also after allowing for its change against plain vacancies in a cell four times as large. A gain that those tests found was also added back at any kept minimum that is nearer to its film than to every earlier one. The long-range barrier is the top of the lowest way that was found from a site to its own periodic image, over the cell's lowest site, without the zero-point energy. The diffusivity D is that of one defect in equilibrium on the whole periodic network, as the mean of three axes. The search aims at the lowest way in any direction, so D is often that of one channel, which repeats from cell to cell. Rates are from harmonic transition-state theory with quantum modes and no thermal expansion, times Skodje and Truhlar's tunnelling factor for a parabolic barrier. A prefactor is one saddle's rate divided by exp(−barrier/kT), so it includes the zero-point energy, which the barrier leaves out. Every method's rate has r²SCAN's prefactor, in which any other mode within 15 cm⁻¹ of zero counts as 15. The modes are the whole cell's, at the search's settings. A site's share of the time includes its vibrations' free energy, and a rate from the lowest site counts only for that site's share. Only the sites and saddles that matter most were converged at 540 eV, and have their own hybrids and modes. The rest keep the search's energies, moved as those moved on average, though a hybrid can reorder them by a few tenths of an eV. A linear fit of ours, of the hybrids' energies to interatomic distances, then picked any further minima of charge +2 that a hybrid might put under the lowest, and up to three of those were converged too. One was passed over if it lay in another relaxed film, or if its own or a neighbour's undoing showed a gain in r²SCAN, or by that fit one of over half its depth in a hybrid. No value is the fit's. It also picked saddles to converge, where their assumed heights made a hybrid's way across seem too low or too high. A step's free energy is never taken as lower than that of either end. Where unconverged minima more than halved D in that way, the weightiest were converged too. A missed hop would make D too low, and a missed deeper site too high. A real film also has rarer and deeper sites than one cell, and other defects that trap, so fewer defects should move more slowly there. A formation energy has the Fermi level at the same method's conduction edge, with the atoms at rest, counts O from ½O₂ and H from ½H₂, and has Kumagai and Oba's correction for a charge's images, as the mean over the cell's converged structures at that charge. The level is the Fermi level at which the lowest forms that were found at the two charges tie, wherever they lie in the cell. It's counted from that edge, so one in the gap is negative. D is the vacancy's, as the net flow of O that it carries, and not a tracer's. D at the edge is for the Fermi level at the conduction edge, if the ionised vacancy freely becomes the cell's lowest neutral one, which is assumed not to move. That one's hops would raise it, and a lower neutral form would lower it. It leaves out the charge +1, and the change in vibrations between those two. In, Ga and Zn count as bonded to O within 2.65, 2.35 and 2.5 Å, and to H within 2.45, 2.2 and 2.25. A bond to O is broken or made if it passes that by 0.15 Å on both sides.", "film's_making": "The film is modelled by 8 cubic, periodic and stoichiometric cells of 180 atoms, with no surface and no hydrogen of their own. A learned potential cooled each from a melt, at 10 K/ps from 1,900 to 700 K, at no pressure. r²SCAN relaxed the cells to zero pressure, though a cube keeps a shear stress of about 1 GPa, and aged them: it put a vacancy (neutral, and +2) or a proton at each O, or a hydride beside each metal atom, relaxed, undid that and relaxed again, and kept any form that was over 0.04 eV lower with no O–O or metal–metal bond. A wider search can still find lower ones. A sputtered or ALD film isn't made so, and its structure may differ.", "known_errors": "An ionised vacancy's change fills much of so small a cell, so one cell's figures are rough. In six cells of different compositions, r²SCAN's search went on with more starts at every O, about 65% more hops and a longer anneal at 1,000 K. That found a lower way across in three, by 0.10 to 0.32 eV, and moved the barrier by 0.13 eV (root mean square; 9%) and D at 300 °C by 0.9 of a decade. In 12 cells the lowest site and the two weightiest saddles were converged again in a cell eight times as large, in r²SCAN at the lower cutoff and with no new search. The heights of 19 saddles moved by 0.27 eV (root mean square; 19% of the mean barrier), and by up to 0.8, while 5 didn't converge. None of those cells was of lowered density. A minimum that is nearer to several relaxed films than to the first takes the greatest of their gains, which may be too much. At the search's own sites every method takes r²SCAN's gain, which the lowest has in about a third of the cells. Some of a site's depth in a hybrid may be a gain of the film's that r²SCAN lacks. The remaining tests were of single hops in such films. At the full cutoff and with opposite finite differences, 12 hops' r²SCAN prefactors moved by 0.08 of a decade (root mean square; 20%), but the harmonic approximation itself wasn't tested. At the same structures, 31 r²SCAN barriers differed in VASP by 0.05 eV (root mean square; 6%). Against the RPA at the same structures, 36 barriers of defects with H were on average 12% lower in r²SCAN, and 7 to 8% in HSE06 and DD-PBE0, while HISS's scattered by 12%. For 24 of bare vacancies, the root mean square difference was 5% in HSE06 and DD-PBE0, 10% in r²SCAN and 14% in HISS.", "lab_check": "We found no measured barrier or rate that is known to be this defect's, so these values are unchecked. Models of films' anneals and transistors' drift that were built on like calculations have missed their tests against measurements.", "cell": {"name": "cell 4", "atoms": "Ga72 O108", "side_Å": 12.82, "film's_density_g/cm³": 5.26, "defects_per_cm³": "5e+20"}, "search": "871 relaxations and 630 tried hops gave 562 minima and 334 saddles that were kept. Of those, 7 sites and 13 tops were converged at 540 eV and kept, which in r²SCAN at 300 °C have 96% of the defect's time and 75% of the resistance. The main ones are given.", "lowest_sites": [{"site": "O 116 (Ga3)", "film's_change": {"furthest_move": "O by 1.50 Å", "move_over_0.5_Å": "6 O and 5 Ga", "bonds_broken": "6 Ga–O", "bonds_made": "8 Ga–O"}, "over_the_lowest_eV": {"r²SCAN": 0.0, "HSE06": 0.16, "DD-PBE0": 0.35, "HISS": 0.59, "HSE06, relaxed": 0.17}, "share_of_the_defect's_time_in_r²SCAN": {"100 °C": "54%", "400 °C": "23%"}, "notes": ["Here or in a minimum beside it the film itself has relaxed for good, for which 0.17 eV, from the search, was added to every method's energy."]}, {"site": "O 174 (Ga3)", "film's_change": {"furthest_move": "O by 2.97 Å", "move_over_0.5_Å": "14 O and 9 Ga", "bonds_broken": "11 Ga–O", "bonds_made": "15 Ga–O"}, "over_the_lowest_eV": {"r²SCAN": 0.05, "HSE06": 0.11, "DD-PBE0": 0.22, "HISS": 0.41, "HSE06, relaxed": 0.11}, "share_of_the_defect's_time_in_r²SCAN": {"100 °C": "1%", "400 °C": "1%"}, "notes": ["Here or in a minimum beside it the film itself has relaxed for good, for which 0.17 eV, from the search, was added to every method's energy."]}, {"site": "O 85 (Ga3)", "film's_change": {"furthest_move": "Ga by 1.41 Å", "move_over_0.5_Å": "7 Ga and 3 O", "bonds_broken": "3 Ga–O", "bonds_made": "6 Ga–O"}, "over_the_lowest_eV": {"r²SCAN": 0.06, "HSE06": 0.0, "DD-PBE0": 0.0, "HISS": 0.01, "HSE06, relaxed": 0.0}, "share_of_the_defect's_time_in_r²SCAN": {"100 °C": "0%", "400 °C": "1%"}}, {"site": "O 85 (Ga3)", "film's_change": {"furthest_move": "Ga by 1.36 Å", "move_over_0.5_Å": "7 Ga and 6 O", "bonds_broken": "3 Ga–O", "bonds_made": "7 Ga–O"}, "over_the_lowest_eV": {"r²SCAN": 0.07, "HSE06": 0.0, "DD-PBE0": 0.0, "HISS": 0.0, "HSE06, relaxed": 0.0}, "share_of_the_defect's_time_in_r²SCAN": {"100 °C": "0%", "400 °C": "0%"}}, {"site": "O 119 (Ga2)", "film's_change": {"furthest_move": "Ga by 2.01 Å", "move_over_0.5_Å": "8 Ga and 16 O", "bonds_broken": "14 Ga–O", "bonds_made": "13 Ga–O"}, "over_the_lowest_eV": {"r²SCAN": 0.08, "HSE06": 0.23, "DD-PBE0": 0.43, "HISS": 0.63, "HSE06, relaxed": 0.23}, "share_of_the_defect's_time_in_r²SCAN": {"100 °C": "20%", "400 °C": "27%"}, "notes": ["Here or in a minimum beside it the film itself has relaxed for good, for which 0.31 eV, from the search, was added to every method's energy."]}, {"site": "O 119 (Ga2)", "film's_change": {"furthest_move": "Ga by 2.01 Å", "move_over_0.5_Å": "8 Ga and 17 O", "bonds_broken": "14 Ga–O", "bonds_made": "14 Ga–O"}, "over_the_lowest_eV": {"r²SCAN": 0.11, "HSE06": 0.27, "DD-PBE0": 0.48, "HISS": 0.69, "HSE06, relaxed": 0.27}, "share_of_the_defect's_time_in_r²SCAN": {"100 °C": "20%", "400 °C": "35%"}, "notes": ["Here or in a minimum beside it the film itself has relaxed for good, for which 0.31 eV, from the search, was added to every method's energy."]}], "lowest_way_across_in_r²SCAN": {"steps": 10, "sites": "O 152 (Ga3), O 84 (Ga4), O 134 (Ga3), O 116 (Ga3), O 152 (Ga3)"}, "limiting_steps": [{"step": "O moves into the vacancy", "top": "a saddle", "sites": ["Ga3", "Ga3"], "O_moves_Å": 2.17, "film's_change": {"furthest_move": "O by 2.18 Å", "move_over_0.5_Å": "7 O and 1 Ga", "bonds_broken": "5 Ga–O", "bonds_made": "4 Ga–O"}, "moving_O's_metals": "Ga at 1.83 Å (5 O), Ga at 1.87 Å (5 O)", "imaginary_wavenumber_cm⁻¹": 120, "over_the_lowest_site_eV": {"r²SCAN": 1.56, "HSE06": 1.73, "HISS": 2.31, "HSE06, relaxed": 1.73}, "prefactor_from_r²SCAN's_lowest_site_THz": {"100 °C": 4.0, "200 °C": 3.9, "300 °C": 3.9, "400 °C": 3.9}, "share_of_the_network's_resistance_in_r²SCAN": {"100 °C": "62%", "400 °C": "41%"}, "sets_the_barrier_in": ["r²SCAN"], "notes": ["Here or in a minimum beside it the film itself has relaxed for good, for which 0.17 eV, from the search, was added to every method's energy."]}, {"step": "the film rearranges about the defect", "top": "a saddle", "sites": ["Ga3"], "O_moves_Å": 0.84, "film's_change": {"furthest_move": "Ga by 0.93 Å", "move_over_0.5_Å": "2 Ga and 3 O", "bonds_broken": "4 Ga–O", "bonds_made": "5 Ga–O"}, "atoms_within_3.5_Å_of_the_moving_O_xyz": "O 0.00 0.00 0.00; Ga 1.28 0.38 -1.26; Ga -0.45 1.78 0.64; Ga 0.62 -0.70 2.06; O 0.89 1.17 1.95; O -2.07 0.92 1.40; O 1.50 -1.42 -1.73; O 0.99 2.56 -0.60; O 0.37 -2.46 1.38; Ga 1.07 -2.69 -0.39; Ga -2.93 -0.20 0.31; O 0.24 1.09 -2.74; O -1.62 2.30 -1.07; O -2.76 -0.30 -1.57; Ga -1.81 1.04 -2.45; O -2.63 -1.99 0.63; O 3.14 0.66 -1.15; O 2.86 -1.79 0.64", "imaginary_wavenumber_cm⁻¹": 31, "over_the_lowest_site_eV": {"r²SCAN": 1.64, "HSE06": 1.71, "DD-PBE0": 1.88, "HISS": 2.14}, "prefactor_from_r²SCAN's_lowest_site_THz": {"100 °C": 23.0, "200 °C": 27.0, "300 °C": 29.0, "400 °C": 30.0}, "share_of_the_network's_resistance_in_r²SCAN": {"100 °C": "17%", "400 °C": "6%"}, "notes": ["Here, a run in relaxed HSE06 failed."]}, {"step": "the film rearranges about the defect", "top": "a saddle", "sites": ["Ga3"], "O_moves_Å": 1.24, "film's_change": {"furthest_move": "O by 1.24 Å", "move_over_0.5_Å": "2 O and 1 Ga", "bonds_broken": "4 Ga–O", "bonds_made": "1 Ga–O"}, "moving_O's_metals": "Ga at 1.87 Å (4 O), Ga at 2.07 Å (4 O), Ga at 2.24 Å (6 O), Ga at 2.29 Å (5 O)", "atoms_within_3.5_Å_of_the_moving_O_xyz": "O 0.00 0.00 0.00; Ga 0.60 0.61 -1.66; Ga -0.85 1.41 1.26; Ga -1.21 -1.50 1.13; Ga 1.75 -1.48 0.02; O -1.03 -0.08 2.32; O -2.42 -1.04 -0.33; O 2.23 -0.34 -1.42; O 0.84 2.39 -1.27; O 0.80 -2.43 1.53; O 0.51 2.58 1.66; Ga 1.78 2.73 0.28; O 2.99 1.41 0.80; O 0.08 0.38 -3.39; Ga -2.02 -2.10 -1.80; O -1.21 -3.25 0.22", "imaginary_wavenumber_cm⁻¹": 96, "over_the_lowest_site_eV": {"r²SCAN": 1.65, "HSE06": 1.7, "DD-PBE0": 1.81, "HISS": 1.97, "HSE06, relaxed": 1.71}, "prefactor_from_r²SCAN's_lowest_site_THz": {"100 °C": 1.5, "200 °C": 2.0, "300 °C": 2.4, "400 °C": 2.7}, "share_of_the_network's_resistance_in_r²SCAN": {"100 °C": "2%", "400 °C": "6%"}}, {"step": "O moves into the vacancy", "top": "a saddle", "sites": ["Ga2", "Ga3"], "O_moves_Å": 2.03, "film's_change": {"furthest_move": "O by 2.03 Å", "move_over_0.5_Å": "6 O and 2 Ga", "bonds_broken": "4 Ga–O", "bonds_made": "2 Ga–O"}, "moving_O's_metals": "Ga at 1.74 Å (4 O), Ga at 1.83 Å (5 O), Ga at 2.19 Å (5 O)", "atoms_within_3.5_Å_of_the_moving_O_xyz": "O 0.00 0.00 0.00; Ga -1.01 -1.26 0.66; Ga 1.53 0.89 0.48; Ga -0.18 1.64 -1.44; O 1.64 1.11 -1.42; O -0.04 2.50 0.16; O -2.30 -1.25 -0.76; O 2.21 -0.44 1.69; O -1.23 0.67 -2.51; O -0.19 -2.85 1.10; O -1.80 -1.04 2.39; Ga -1.73 -1.11 -2.62; O 0.19 0.76 3.41", "imaginary_wavenumber_cm⁻¹": 87, "over_the_lowest_site_eV": {"r²SCAN": 1.61, "HSE06": 1.62, "DD-PBE0": 1.72, "HISS": 1.82, "HSE06, relaxed": 1.62}, "prefactor_from_r²SCAN's_lowest_site_THz": {"100 °C": 0.95, "200 °C": 1.3, "300 °C": 1.6, "400 °C": 1.8}, "share_of_the_network's_resistance_in_r²SCAN": {"100 °C": "2%", "400 °C": "6%"}, "sets_the_barrier_in": ["HSE06", "DD-PBE0", "HSE06, relaxed"]}, {"step": "O moves into the vacancy", "top": "a saddle", "sites": ["Ga3", "Ga3"], "O_moves_Å": 1.65, "film's_change": {"furthest_move": "O by 1.65 Å", "move_over_0.5_Å": "2 O and 3 Ga", "bonds_broken": "4 Ga–O", "bonds_made": "5 Ga–O"}, "moving_O's_metals": "Ga at 1.76 Å (4 O), Ga at 1.79 Å (4 O)", "atoms_within_3.5_Å_of_the_moving_O_xyz": "O 0.00 0.00 0.00; Ga -1.29 1.13 -0.38; Ga 1.12 -0.82 -1.12; O 2.19 -0.87 1.39; O -2.85 0.50 0.41; O 2.78 0.06 -1.02; O 1.35 -2.60 -0.64; O -0.88 2.92 -0.44; O 0.74 -0.83 -2.90; O -1.93 1.26 -2.14; Ga -0.68 0.29 -3.15; Ga 3.31 0.57 0.74; O -1.71 -0.03 3.04", "imaginary_wavenumber_cm⁻¹": 111, "over_the_lowest_site_eV": {"r²SCAN": 1.77, "HSE06": 1.69, "DD-PBE0": 1.72, "HISS": 1.68, "HSE06, relaxed": 1.7}, "prefactor_from_r²SCAN's_lowest_site_THz": {"100 °C": 1.1, "200 °C": 2.1, "300 °C": 3.1, "400 °C": 3.9}, "share_of_the_network's_resistance_in_r²SCAN": {"100 °C": "0%", "400 °C": "1%"}, "sets_the_barrier_in": ["HISS"]}], "long-range_barrier_eV": {"r²SCAN": 1.55, "HSE06": 1.62, "DD-PBE0": 1.72, "HISS": 1.68, "HSE06, relaxed": 1.62}, "its_range_across_methods": {"eV": 0.17, "percent_of_their_mean": 10}, "that_barrier_plus_the_lowest_site's_formation_energy_eV": {"r²SCAN": 4.79, "HSE06": 5.13, "DD-PBE0": 6.27, "HISS": 6.04, "HSE06, relaxed": 5.16}, "plainly_relaxed_vacancies_over_the_lowest_site_in_r²SCAN_eV": {"least": 0.23, "median": 1.68}, "level_(+2/0)_between_the_lowest_forms,_from_the_conduction_edge_eV": {"r²SCAN": -0.1, "HSE06": -0.32, "DD-PBE0": -0.78, "HISS": -0.56, "HSE06, relaxed": -0.34}, "diffusivity": {"100 °C": {"log10_of_D_in_cm²/s": {"r²SCAN": -22.7, "HSE06": -22.1, "DD-PBE0": -23.5, "HISS": -23.5, "HSE06, relaxed": -22.2}, "range_in_decades": 1.4, "log10_of_D_at_the_edge": {"r²SCAN": -25.1, "HSE06": -30.5, "DD-PBE0": -44.0, "HISS": -38.1, "HSE06, relaxed": -31.0}}, "200 °C": {"log10_of_D_in_cm²/s": {"r²SCAN": -18.4, "HSE06": -17.7, "DD-PBE0": -18.6, "HISS": -18.8, "HSE06, relaxed": -17.7}, "range_in_decades": 1.1, "log10_of_D_at_the_edge": {"r²SCAN": -20.0, "HSE06": -24.1, "DD-PBE0": -34.6, "HISS": -30.2, "HSE06, relaxed": -24.5}}, "300 °C": {"log10_of_D_in_cm²/s": {"r²SCAN": -15.5, "HSE06": -14.9, "DD-PBE0": -15.3, "HISS": -15.7, "HSE06, relaxed": -14.9}, "range_in_decades": 0.9}, "400 °C": {"log10_of_D_in_cm²/s": {"r²SCAN": -13.6, "HSE06": -13.0, "DD-PBE0": -13.1, "HISS": -13.6, "HSE06, relaxed": -13.0}, "range_in_decades": 0.6, "log10_of_D_at_the_edge": {"r²SCAN": -14.5, "HSE06": -17.0, "DD-PBE0": -24.1, "HISS": -21.4, "HSE06, relaxed": -17.2}}}, "Arrhenius_fit_of_D": {"activation_energy_eV": {"r²SCAN": 1.52, "HSE06": 1.53, "DD-PBE0": 1.72, "HISS": 1.66, "HSE06, relaxed": 1.53}, "log10_of_D0_in_cm²/s": {"r²SCAN": -2.2, "HSE06": -1.4, "DD-PBE0": -0.3, "HISS": -1.2, "HSE06, relaxed": -1.5}}, "notes": ["The defect was undone at 26 minima of charge +2, and gains of up to 0.63 eV were added back at 85 of all 562. Without that, r²SCAN's barrier in the search would be 1.81 eV and not 1.55.", "The closing checks raised the way's top by 0.17 eV in r²SCAN, and no other way was tried after that.", "At 2 of the converged sites and tops the run in relaxed HSE06 failed or moved away, so the HSE06 single point stands in, plus the others' mean change on relaxing."], "run_times": ["rough r²SCAN relaxations of a search, in our DFT code (180 atoms): 37 s on 8 vCPUs (AMD EPYC).", "rough r²SCAN searches for saddles, from guesses or nudged elastic bands, with their descents, in our DFT code, 210 runs (179 atoms): 19 to 159 s each on one H200.", "rough r²SCAN relaxations of a search, in our DFT code, 97 runs (180 atoms): 7 to 41 s each on one H200.", "rough r²SCAN nudged elastic bands with twice the images, and their saddles and descents, in our DFT code (179 atoms): 72 s on one H200.", "r²SCAN relaxation and single point, in our DFT code, 7 runs (179 atoms): 11 to 20 s each on one H200.", "single points in HSE06, DD-PBE0, HISS, with the search for lower states, in our DFT code, 17 runs (179 atoms): 34 to 50 s each on one H200.", "HSE06 relaxation and single point, in our DFT code, 7 runs (179 atoms): 19 to 29 s each on one H200.", "the whole cell's rough r²SCAN force constants, by finite differences, in our DFT code, 17 runs (179 atoms): 109 to 202 s each on one H200.", "r²SCAN saddle search and single point, in our DFT code, 10 runs (179 atoms): 12 to 16 s each on one H200.", "HSE06 saddle search and single point, in our DFT code, 8 runs (179 atoms): 21 to 31 s each on one H200.", "the molecule O₂ in each method, in our DFT code (2 atoms): 46 s on one H200.", "r²SCAN saddle search and single point, in our DFT code, 3 runs (179 atoms): 1,246 to 1,253 s each on 8 vCPUs (Intel Xeon).", "single points in HSE06, DD-PBE0, HISS, with the search for lower states, in our DFT code, 3 runs (179 atoms): 44 to 47 s each on one H100.", "HSE06 saddle search and single point, in our DFT code, 3 runs (179 atoms): 26 to 31 s each on one H100.", "the whole cell's rough r²SCAN force constants, by finite differences, in our DFT code, 3 runs (179 atoms): 116 to 131 s each on one H100."]}